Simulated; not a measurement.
{"reaction": "RhCl(PF3) + PH3 → RhH(PH2)Cl(PF3)", "what": "Oxidative addition in the gas: the metal inserts into the P–H bond of PH3.", "about": "One reaction of two uncharged molecules in the gas. The first is a precursor for atomic layer or chemical vapour deposition, a fragment of one or the product of its earlier exchanges, and the other a co-reactant, etchant, by-product or radical that it may meet. Such reactions run where doses overlap, and are only analogues of those on a surface. The reaction was listed by rule, so the same pair may react faster in another way, and its molecules may never have been made. Each is taken as a monomer, though some, such as BH3 and many of Al's, dimerise. Formulas show which atoms are joined, and no multiple bonds.", "method": {"program": "PySCF 2.15.1, in Gaussian basis sets with density fitting. Elements beyond Kr have scalar-relativistic core potentials, and lighter ones no relativity.", "search": "The learned potential OrbMol-v2 searched each molecule's shapes, conformers and spins. It sought the path from random guesses with the bonds half made, and by drawing the free molecules together, and followed each saddle down on both sides. Isomers of one complex are taken to interconvert freely.", "structures": "The lowest few forms of each molecule and the lowest path's saddles were relaxed in ωB97X-D3(BJ), in def2-TZVP with def2-SVP on C and H. So were that path's intermediates, and the reactants' complex and the deepest one where the potential binds them by over 34 kJ/mol, in one whole spin. That functional also gave the harmonic vibrations (by finite differences), the dipoles, the Mayer bond orders and the Hirshfeld charges, whose free atoms are spherical, spin-restricted Hartree–Fock ones.", "energies": "Single points on those structures in def2-TZVPD, with no counterpoise correction. ωB97M-V is the main method, and each molecule has the spin that is lowest in it. Open shells are unrestricted, and so is a singlet saddle, pair's complex or molecule with a partly filled d shell, where ωB97X-D3(BJ) finds that lower. Those states were tested for stability only in that functional, from which the others start. The d⁰ molecules of Cr, Ru and Os were tested too, unless a doubt says otherwise, but are taken as open shells only where all four functionals prefer that by 8 kJ/mol or more, since exact exchange favours it. Other singlet molecules are restricted and untested. r²SCAN has no exact exchange, and usually puts barriers too low. Spin–orbit coupling is left out, but for the levels of free O, OH and halogen atoms, which are from separate first-order PBE0 runs in our DFT code.", "CCSD(T)": "On restricted Hartree–Fock orbitals with a frozen core, in def2-TZVPP, plus MP2's change on going to def2-QZVPP. It isn't extrapolated to a complete basis. Transition metals' outer s and p shells, and the d shells of Ga to Br and In to I, are correlated in these valence bases with no counterpoise correction, which overbinds their saddles and complexes (by up to 26 kJ/mol, or 39%, in a few tests in MP2).", "thermal_terms": "Ideal gases at 1 bar, of rigid rotors with unscaled harmonic vibrations, each in one conformer. The entropy of modes under about 100 cm⁻¹ is damped by Grimme's formula. All the methods share these terms.", "rates": "Transition-state theory from the free reactants over each saddle, with Eckart's tunnelling. That is in series with their meeting, as hard spheres 5 Å across, and with the products' parting, by detailed balance with such a meeting (or for a single product, with its falling apart at kT/h). They're forward rates, in the limit of high pressure, with any complex in a steady state. An error of 10 kJ/mol changes one eightfold at 300 °C. The shared entropies' error can be tenfold too, and isn't in the spread."}, "known_errors": ["Against measurements on small molecules, ωB97M-V missed three of our five marks. Its reaction enthalpies are off by 7 kJ/mol on average (8%) in 27 cases with no transition metal, which passed, and by 20 (24%) in 14 with one, which missed. Its 16 rates of abstraction are off threefold on average, which passed. Its 12 other rates are off twentyfold, and their changes between like cases by 106%, which missed. The worst are its only two of transition metals: Ti(NMe2)4 with NH3 is ten million times too slow, for no known reason, and Fe(CO)4 with H2, which changes spin, 20,000 times too fast. Its 20 activation energies are off by 7 kJ/mol (42%), which missed. In that order CCSD(T), which lacks that Ti case, is off by 6%, 16%, elevenfold, eightfold and 21%. Four more cases have no calculated rate. Nearly all the rates are of silanes and germanes, and none is of Mo, W, Ru, Rh or Ir, nor of an exchange between centres, a silylation, an addition to an oxo or a transfer of O.", "In 47 random cases with a rate, most of them small, a separate search from other random starts gave one over ten times higher in 1 (2%), by 300,000 times, and over ten times lower in 2.", "DFT refines only the potential's lowest saddle for a stage, unless that fails. "], "molecules": {"RhCl(PF3)": {"spin": "triplet", "other_spins_over_it_kJ_mol": {"singlet, as one determinant that mixes spins (⟨S²⟩ is 0.83 in ωB97M-V), so the pure spin's gap can be twice this": {"ωB97M-V": 23.7, "PW6B95-D3(BJ)": 21.1, "PBE0-D3(BJ)": 24.2, "r²SCAN-D4": 28.0}}, "charges_e": ["Rh +0.35"], "dipole_D": 4.16, "symmetry_number": 3}, "PH3": {"spin": "singlet", "reacting_bonds": ["P–H 1.42 Å, order 0.98"], "charges_e": ["P +0.02"], "dipole_D": 0.72, "symmetry_number": 3}, "RhH(PH2)Cl(PF3)": {"spin": "singlet", "reacting_bonds": ["Rh–P 2.25 Å, order 1.16", "Rh–H 1.50 Å, order 0.91"], "charges_e": ["Rh +0.24"], "dipole_D": 3.45, "symmetry_number": 1}}, "the_parted_bond_in_the_product": "P–H 2.69 Å, order 0.06", "reaction_enthalpy_at_298_K_kJ_mol": {"ωB97M-V": -127.0, "PW6B95-D3(BJ)": -139.5, "PBE0-D3(BJ)": -148.2, "r²SCAN-D4": -184.7, "CCSD(T)": -166.5, "range": "57.7 kJ/mol, 38% of their mean size", "signs": "agree"}, "of_which_zero_point_kJ_mol": 7.8, "reaction_entropy_at_298_K_J_mol_K": -154.5, "ωB97M-V_reaction_free_energy_at_1_bar_kJ_mol": {"100 °C": -69.1, "200 °C": -53.6, "300 °C": -38.3, "400 °C": -23.2}, "paths": [{"whole_spin": "singlet", "tries": 64, "path": "The lowest found. A lower one may exist.", "stages": [{"no_barrier": "On the potential the free reactants can fall together into the product with no barrier. ωB97X-D3(BJ) single points at 20 places on that approach, from +23 to -116 kJ/mol over those molecules in their lowest spins, show none over 4 kJ/mol, though one between two of them wouldn't show, and that functional and basis tend to bind more than ωB97M-V does."}]}, {"whole_spin": "triplet", "tries": 240, "path": "The lowest found. A lower one may exist.", "stages": [{"saddle_between": "the reactants' complex and the product, by descents in DFT", "imaginary_mode_cm-1": "290i", "enthalpy_over_the_free_reactants_at_298_K_kJ_mol": {"ωB97M-V": -7.7, "PW6B95-D3(BJ)": -21.0, "PBE0-D3(BJ)": -37.8, "r²SCAN-D4": -75.4, "CCSD(T)": -38.4, "range": "67.7 kJ/mol, 188% of their mean size", "signs": "agree"}, "of_which_zero_point_kJ_mol": 0.1, "entropy_at_298_K_J_mol_K": -138.9, "parting": ["P–H 2.08 Å, order 0.21"], "forming": ["Rh–P 2.18 Å, order 1.17", "Rh–H 1.57 Å, order 0.71"], "charge_on_the_first_reactants_atoms_e": -0.09, "spin_on_them": 1.31, "structure_Å": "Rh 0.00 0.00 0.00; Cl 0.01 -1.03 2.05; F 2.98 -0.31 -1.39; P 1.53 -0.88 -1.30; F 1.19 -0.87 -2.83; F 1.87 -2.40 -1.17; P -1.70 0.28 -1.34; H -1.56 0.69 -2.68; H 0.12 1.21 -1.00; H -2.85 1.02 -0.99"}], "lowest_complexes_found": [{"what": "the reactants' complex", "enthalpy_over_the_free_reactants_at_298_K_kJ_mol": {"ωB97M-V": -91.9, "PW6B95-D3(BJ)": -94.7, "PBE0-D3(BJ)": -105.1, "r²SCAN-D4": -115.1, "range": "23.2 kJ/mol, 23% of their mean size", "signs": "agree"}, "entropy_at_298_K_J_mol_K": -124.0, "parting": ["P–H 1.41 Å, order 0.96"], "forming": ["Rh–P 2.36 Å, order 0.73", "Rh–H 3.22 Å, order 0.00"], "charge_on_the_first_reactants_atoms_e": -0.2, "spin_on_them": 1.86}]}], "rates": {"whole_spin": "singlet", "no_saddle": "The methods enter only by the reaction's free energy, so their agreement says nothing of the rate's error.", "°C": [100, 200, 300, 400], "log10_rate_constant_cm3_per_molecule_and_s": {"hard spheres": [-9.4, -9.3, -9.3, -9.3]}, "ωB97M-V_log10_chance_per_collision": [0.0, 0.0, 0.0, 0.0], "ωB97M-V_limited_at_300_°C_by": "the reactants' meeting, so this is only a ceiling, and the need to line up can make the real rate far lower"}, "doubts": ["A single product has to lose its energy in collisions, so at a reactor's low pressure the rate can be far lower, or the product may fall apart in another way.", "Some of these results are doubtful; see the notes after them."], "notes_on_the_results": {"doubts": ["In ωB97X-D3(BJ) RhH(PH2)Cl(PF3) has a singlet form at least 49 kJ/mol lower, in which a new H–P bond has formed and a ligand has left the Rh, so it may not last.", "The rate is the singlet path's, which the reactants in their lowest spins can reach only by a change of spin. That crossing wasn't calculated, and can make it far slower.", "The triplet path, which the reactants enter with no crossing, gives a log10 rate constant of -12.7 at 300 °C in ωB97M-V, which is what would remain if they never crossed on the way in."]}, "run_times": ["search over shapes, conformers and spins, with the learned potential OrbMol-v2, 3 runs (4 to 10 atoms): 14 to 45 s each on 4 vCPUs (AMD EPYC, Intel Xeon).", "ωB97X-D3(BJ) relaxations and vibrations, and single points in four functionals, in PySCF (6 atoms): 1,642 s on 16 vCPUs (AMD EPYC).", "ωB97X-D3(BJ) relaxations and vibrations, and single points in four functionals, in PySCF (4 atoms): 21 s on 4 vCPUs (AMD EPYC).", "ωB97X-D3(BJ) relaxations and vibrations, and single points in four functionals, in PySCF (10 atoms): 1,023 s on 8 vCPUs (Intel Xeon).", "search for a reaction's path, with the learned potential OrbMol-v2, 3 runs (10 atoms): 197 to 396 s each on 16 vCPUs (AMD EPYC).", "ωB97X-D3(BJ) single points along a path, in PySCF (10 atoms): 1,524 s on 8 vCPUs (AMD EPYC).", "ωB97X-D3(BJ) saddle search and vibrations, and single points in four functionals, in PySCF (10 atoms): 2,467 s on 8 vCPUs (AMD EPYC).", "ωB97X-D3(BJ) relaxation of a complex, its vibrations, and single points in four functionals, in PySCF (10 atoms): 1,276 s on 8 vCPUs (AMD EPYC).", "CCSD(T) in a triple-zeta basis, and MP2 in that and a quadruple-zeta one, in PySCF (10 atoms): 12,588 s on 32 vCPUs (AMD EPYC).", "CCSD(T) in a triple-zeta basis, and MP2 in that and a quadruple-zeta one, in PySCF, 2 runs (6 to 10 atoms): 1,888 to 2,657 s each on 16 vCPUs (AMD EPYC).", "CCSD(T) in a triple-zeta basis, and MP2 in that and a quadruple-zeta one, in PySCF (4 atoms): 7 s on 4 vCPUs (AMD EPYC)."]}